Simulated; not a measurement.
{"property": "nucleation of a metal on a surface: a small cluster, flat against heaped", "metal": "Ru", "atoms": 4, "substrate": "Si(111), with one CH₃ on each top Si atom", "series": ["Ru clusters on Si(111), with one CH₃ on each top Si atom, by the number of atoms", "Clusters of 4 atoms on Si(111), with one CH₃ on each top Si atom, by the metal", "Clusters of 4 Ru atoms, by the substrate"], "slab": "The slab was cut from the bulk crystal, with 3 bilayers and an H-capped back. The lowest bilayer and its H are held. Its cell has 99 atoms. A cluster on top may be only metastable, and bindings can't be compared between metals here.", "method": "Plane-wave PAW DFT, with a dipole correction, a 2×2 k-mesh and 0.03 eV of Gaussian smearing, from which the energies are extrapolated to none. r²SCAN+rVV10 (cutoff 510 eV) chose the structures. PBEsol (510 eV) and rev-vdW-DF2 (510 eV) relaxed those again wherever they give a value, with no wider search. All are on r²SCAN+rVV10's lattice. HSE06+D3(BJ) (510 eV) gives single points on r²SCAN+rVV10's structures. In the DFT code each final energy had a search for lower electronic states with collinear spins, which doesn't try every magnetic order. There is no spin–orbit, zero-point or thermal term, and no vibrations were calculated. The free atom is in each method's lowest state, which needn't be the real atom's.", "search": "The learned potentials PET-MAD-S v1.6.0 and PET-OMat-S v1.0.0 (with D3) and a third one relaxed 562 random, grown and altered starts, some of them as deep as the lone adatom, and any that split or came within 4.3 Å of its periodic image was dropped. r²SCAN+rVV10 at 450 eV on a 1×1 k-mesh shifted off Γ began to relax 34 of their low structures, and went on with 15, of which 5 had the full settings. A potential also chose some of the relaxations' steps, but every structure here ends on DFT's own forces (at most 0.06 eV/Å, or 0.08 in the other relaxed methods). The lone adatom was relaxed from a structure that another search had found.", "definitions": "A cluster is heaped if an atom sits on top of others, or stands over 1.2 Å above one and clearly further from the slab, so an upright one counts. Any other is called flat, and can be tilted, puckered or even three-dimensional. Either may be a saddle. One under which a bond of the slab has parted counts apart, as reacted. Reactions, alloying and defects weren't searched for. But for their difference, the energies are of the lower of flat and heaped, and a positive binding is a gain.", "known_errors": "This method missed our own marks against measurements. In r²SCAN+rVV10, dimers' binding on metals had a median error of 47% (0.09 eV; always guessing the measured median gives 34%), too strong in 6 of 14, with the right sign in 10 of 11 changes over 0.1 eV. Lone atoms' binding, nearly all on metals, had a median error of 26% (0.53 eV; always guessing the measured median gives 15%), too strong in 21 of 26, with the right sign in 48 of 62 changes over 0.1 eV. Whether the flat cluster of six is the lower gave the observed wetting in 50 of 59 pairs, and wrongly said 'wets' in 9 and 'does not wet' in 0, while guessing that metals alone are wetted gets 50. No nitride, silica or passivated face was among these. A search of twice the effort from another seed, on 25 random pairs of this sort, ended over 0.1 eV lower for 8 of 129 structures and as much higher for 1 (by at most 1.2 eV, or 11% of that one's binding against free atoms). It found 6 forms that the first hadn't, and missed 3. With a denser mesh (and a metal one layer thicker) or a wider sheet, the binding per atom of 12 clusters of four against free atoms moved by at most 0.09 eV (2%). Heaped less flat moved by at most 0.11 eV (10% of its mean size), but for one case whose new search missed the lowest heap, by 2.0 eV.", "doubts": ["Some of these results are doubtful; see the notes after them."], "note": "Its flat form's atoms differ in height by 1.6 Å, so that form isn't a level layer.", "energies_eV": {"heaped less flat, for the whole cluster (positive if flat is lower)": {"r²SCAN+rVV10": 11.9, "PBEsol": 13.62, "rev-vdW-DF2": 11.05, "HSE06+D3(BJ)": 12.79}, "binding per atom, against lone adatoms": {"r²SCAN+rVV10": 0.92, "PBEsol": 0.95, "rev-vdW-DF2": 1.02, "HSE06+D3(BJ)": 0.87}, "binding of the last atom, against a lone adatom": {"r²SCAN+rVV10": 1.87, "PBEsol": 1.82, "rev-vdW-DF2": 2.0}, "energy per atom over the bulk metal": {"r²SCAN+rVV10": 0.82, "PBEsol": 0.48, "rev-vdW-DF2": 0.94}, "binding per atom, against free atoms": {"r²SCAN+rVV10": 5.85, "PBEsol": 7.28, "rev-vdW-DF2": 6.22, "HSE06+D3(BJ)": 5.48}, "binding against two clusters, of 2 and 2 atoms": {"r²SCAN+rVV10": 2.54, "PBEsol": 2.37, "rev-vdW-DF2": 2.58, "HSE06+D3(BJ)": 2.72}}, "agreement_on_the_sign": {"heaped less flat, for the whole cluster (positive if flat is lower)": "all 4 methods agree", "binding per atom, against lone adatoms": "all 4 methods agree"}, "reacted_over_the_lowest_intact_in_r²SCAN+rVV10_eV": 0.44, "structures_in_r²SCAN+rVV10": {"surface_cell_ang": [[11.53, 0.0], [-5.77, 9.99]], "flat": {"shape": "three-dimensional", "raised_atoms": 0, "distances_between_neighbours_ang": [2.75, 2.77, 2.95], "each_atom's_nearest_in_the_slab_ang": ["Si 2.35, Si 2.41, Si 2.41, Si 2.46, Si 2.54, Si 2.59", "Si 2.36, Si 2.42, Si 2.45, Si 2.49, Si 2.53, Si 2.56", "Si 2.33, Si 2.40, Si 2.40, Si 2.42, Si 2.46, Si 2.61", "Si 2.31, Si 2.37, Si 2.43, Si 2.43, Si 2.48, Si 2.51"], "heights_over_the_clean_slab's_highest_atom_but_H_ang": [-2.98, -4.61, -3.17, -4.59], "largest_move_of_a_slab_atom_but_H_ang": 0.6, "atoms'_Hirshfeld_moments_muB": [0.0, 0.0, 0.0, 0.0], "moment_of_the_cell_muB": 0.0, "highest_filled_and_lowest_empty_level_on_the_mesh_from_the_vacuum_eV": [-3.34, -3.17], "binding_within_the_cluster_lifted_off_and_frozen_eV": 5.39, "binding_of_that_frozen_cluster_to_the_slab_eV": 18.01, "distance_to_its_periodic_image_ang": 7.7, "atoms_from_its_middle_ang": ["Ru -1.59 0.33 0.86", "Ru 0.53 1.58 -0.77", "Ru 2.25 -0.02 0.67", "Ru -1.18 -1.89 -0.75"], "nearest_slab_atoms_ang": ["Si -1.47 -4.14 -1.22", "Si 4.37 -0.80 1.20", "Si -1.70 2.66 1.18", "Si -1.54 2.66 -1.13", "Si 0.87 -0.78 -1.17", "Si 2.21 -1.98 2.05", "Si 0.22 -1.22 1.13", "Si 0.44 1.24 1.77", "Si 0.61 -2.92 -2.04", "Si 2.54 2.88 -1.31", "Si -3.76 -0.76 1.32", "Si -3.36 -0.73 -0.99", "Si -1.31 0.33 -1.91", "Si 0.48 3.78 -2.02", "Si -1.86 -1.83 2.17", "Si 2.58 0.66 -2.03", "Si -3.54 1.48 2.12", "Si 2.34 2.57 0.98", "Si -3.34 -2.98 -1.99", "Si 4.24 1.41 1.92", "Si -1.52 -3.98 1.18", "Si 4.35 -0.72 -1.16"]}, "heaped": {"shape": "planar", "raised_atoms": 2, "distances_between_neighbours_ang": [2.21, 2.22, 2.27, 2.27, 3.15, 3.19], "each_atom's_nearest_in_the_slab_ang": ["H 2.10, H 2.23, C 2.48", "H 2.15, H 2.21, C 2.52", "H 4.11", "H 4.15"], "heights_over_the_clean_slab's_highest_atom_but_H_ang": [2.23, 2.2, 4.38, 4.33], "largest_move_of_a_slab_atom_but_H_ang": 0.14, "bader_charge_e": 0.05, "atoms'_Hirshfeld_moments_muB": [-1.3, 0.9, -1.2, 1.7], "moment_of_the_cell_muB": 0.0, "highest_filled_and_lowest_empty_level_on_the_mesh_from_the_vacuum_eV": [-3.89, -3.36], "binding_within_the_cluster_lifted_off_and_frozen_eV": 10.35, "binding_of_that_frozen_cluster_to_the_slab_eV": 1.15, "distance_to_its_periodic_image_ang": 9.3, "atoms_from_its_middle_ang": ["Ru -1.13 -0.41 -1.05", "Ru 1.13 -0.17 -1.09", "Ru -1.13 0.17 1.09", "Ru 1.13 0.42 1.05"], "nearest_slab_atoms_ang": ["H -1.71 0.19 -2.97", "H 1.01 -1.20 -2.97", "H 2.29 0.11 -2.94", "H -1.42 -1.62 -2.91", "C -2.06 -0.81 -3.31", "C 2.02 -0.89 -3.33", "H 0.58 1.80 -2.83", "H -3.09 -0.97 -2.99", "H 2.74 -1.63 -3.00"]}, "reacted": {"shape": "planar", "distances_between_neighbours_ang": [2.77, 2.81, 2.87, 3.09], "each_atom's_nearest_in_the_slab_ang": ["Si 2.39, Si 2.41, Si 2.44, Si 2.48, Si 2.53, Si 2.61", "Si 2.34, Si 2.39, Si 2.39, Si 2.43, Si 2.50, Si 2.54", "Si 2.31, Si 2.36, Si 2.37, Si 2.42, Si 2.43, Si 2.56", "Si 2.28, Si 2.34, Si 2.37, Si 2.38, Si 2.57"], "heights_over_the_clean_slab's_highest_atom_but_H_ang": [-3.43, -4.07, -3.54, -3.07], "slab_bonds_parted": {"Si–Si": 2}, "largest_move_of_a_slab_atom_but_H_ang": 1.28, "atoms'_Hirshfeld_moments_muB": [0.0, 0.0, 0.0, 0.0], "moment_of_the_cell_muB": 0.0, "highest_filled_and_lowest_empty_level_on_the_mesh_from_the_vacuum_eV": [-3.56, -3.24], "distance_to_its_periodic_image_ang": 7.5, "atoms_from_its_middle_ang": ["Ru -0.69 -1.96 0.09", "Ru 1.76 -0.73 -0.54", "Ru 0.80 1.82 -0.01", "Ru -1.87 0.87 0.46"], "nearest_slab_atoms_ang": ["Si -2.45 -0.94 1.73", "Si 1.34 3.91 0.82", "Si -0.74 2.55 1.63", "Si 3.39 0.47 -1.72", "Si 0.16 -0.06 1.27", "Si -0.55 0.43 -1.46", "Si 1.20 -2.85 -1.50", "Si 3.14 0.27 1.14", "Si 1.42 -2.42 1.17", "Si 1.48 1.58 -2.33", "Si -0.69 -1.78 -2.34", "Si -0.78 -3.95 1.57", "Si -2.83 -3.06 0.88", "Si 3.23 -1.77 -2.33", "Si 1.23 3.85 -1.52", "Si -4.38 0.49 0.82", "Si -2.63 -2.93 -1.49", "Si -2.47 1.59 -2.31", "Si 3.16 2.62 1.63", "Si -2.62 3.77 0.81", "Si -4.38 0.47 -1.52", "Si 1.74 -0.73 2.80"]}}, "states_in_HSE06+D3(BJ)": {"flat": {"moment_of_the_cell_muB": 0.0, "highest_filled_and_lowest_empty_level_on_the_mesh_from_the_vacuum_eV": [-3.41, -3.07]}, "heaped": {"moment_of_the_cell_muB": 0.0, "highest_filled_and_lowest_empty_level_on_the_mesh_from_the_vacuum_eV": [-4.19, -3.2]}, "clean slab": {"band_edges_from_the_vacuum_on_a_3x3_mesh_through_Gamma_eV": [-4.23, -2.56]}, "D3's_part_of_heaped_less_flat_which_can_jump_with_coordination_eV": 2.02}, "lone_adatom": {"binding_against_the_free_atom_eV": {"r²SCAN+rVV10": 4.93, "PBEsol": 6.33, "rev-vdW-DF2": 5.2, "HSE06+D3(BJ)": 4.61}, "in_r²SCAN+rVV10": {"each_atom's_nearest_in_the_slab_ang": ["Si 2.43, Si 2.43, Si 2.43, Si 2.46, Si 2.72, Si 2.72"], "heights_over_the_clean_slab's_highest_atom_but_H_ang": [-4.27], "largest_move_of_a_slab_atom_but_H_ang": 0.1, "bader_charge_e": -0.4, "atoms'_Hirshfeld_moments_muB": [1.0], "moment_of_the_cell_muB": 2.0, "highest_filled_and_lowest_empty_level_on_the_mesh_from_the_vacuum_eV": [-3.65, -3.18]}}, "free_atom's_unpaired_electrons": {"r²SCAN+rVV10": 4.0, "PBEsol": 4.0, "rev-vdW-DF2": 4.0, "HSE06+D3(BJ)": 4.0}, "bulk_metal_cohesive_energy_eV": {"r²SCAN+rVV10": 6.67, "PBEsol": 7.77, "rev-vdW-DF2": 7.16}, "clean_slab_in_r²SCAN+rVV10": {"band_edges_from_the_vacuum_on_a_3x3_mesh_through_Gamma_eV": [-3.96, -2.72]}, "other_runs": "Those of the lone adatom, the clean slab and the other references are in this pair's record of two atoms, and each smaller cluster's in its own.", "notes_on_the_results": {"doubts": ["The lone adatom lies 4.3 Å below the slab's highest atom but H, and so in the surface or a hollow of it.", "An atom of the flat cluster of 3 lies 4.5 Å below the slab's highest atom but H, and so in the surface or a hollow of it.", "An atom of the flat cluster lies 4.6 Å below the slab's highest atom but H, and so in the surface or a hollow of it.", "The cluster that the energies use lies wholly beneath the slab's top layer, so they say nothing of how the metal binds to this surface or wets it.", "The flat cluster lies down in the surface or beneath it, and the heaped one higher, so heaped less flat compares two places, and isn't a preference of shape.", "With 3 Ru a reacted structure lies lower in r²SCAN+rVV10, so the intact ones that the energies use are only metastable."]}, "run_times": ["relaxations with a learned potential, and not DFT, 4 runs (103 atoms): 1 to 19 s each on one shared H100.", "search for a cluster's structures on the learned potential PET-MAD-S v1.6.0 (103 atoms): 656 s on 8 vCPUs (Intel Xeon).", "search for a cluster's structures on the learned potential PET-OMat-S v1.0.0 (103 atoms): 728 s on 8 vCPUs (Intel Xeon).", "r²SCAN+rVV10 points of a first look at a cluster (first steps chosen on PET-MAD-S v1.6.0, corrected to them), in the DFT code, 11 runs (103 atoms): 163 to 484 s each on 8 vCPUs (AMD EPYC).", "r²SCAN+rVV10 points of a first look at a cluster (first steps chosen on PET-OMat-S v1.0.0, corrected to them), in the DFT code, 6 runs (103 atoms): 248 to 601 s each on 8 vCPUs (AMD EPYC, Intel Xeon).", "r²SCAN+rVV10 points of a first look at a cluster, in the DFT code, 5 runs (103 atoms): 230 to 380 s each on 8 vCPUs (AMD EPYC).", "r²SCAN+rVV10 points that relax a cluster (first steps chosen on PET-MAD-S v1.6.0, corrected to them), in the DFT code, 6 runs (103 atoms): 102 to 2,159 s each on 8 vCPUs (AMD EPYC, Intel Xeon).", "r²SCAN+rVV10 points that relax a cluster, in the DFT code (103 atoms): 168 s on 8 vCPUs (AMD EPYC).", "r²SCAN+rVV10 points that relax a cluster (first steps chosen on PET-OMat-S v1.0.0, corrected to them), in the DFT code, 4 runs (103 atoms): 80 to 1,262 s each on 8 vCPUs (AMD EPYC, Intel Xeon).", "r²SCAN+rVV10 points that relax a cluster, with the search for lower states (first steps chosen on PET-MAD-S v1.6.0, corrected to them), in the DFT code, 2 runs (103 atoms): 412 to 1,066 s each on 16 vCPUs (AMD EPYC, Intel Xeon).", "r²SCAN+rVV10 points that relax a cluster, with the search for lower states, in the DFT code (103 atoms): 976 s on 16 vCPUs (AMD EPYC).", "search for a cluster's structures at the lone adatom's depth, on the learned potential PET-MAD-S v1.6.0, 3 runs (103 atoms): 137 to 219 s each on 16 vCPUs (AMD EPYC, Intel Xeon).", "search for a cluster's structures at the lone adatom's depth, on the learned potential PET-OMat-S v1.0.0, 3 runs (103 atoms): 104 to 189 s each on 16 vCPUs (AMD EPYC, Intel Xeon).", "r²SCAN+rVV10 points that relax a cluster, with the search for lower states (first steps chosen on PET-OMat-S v1.0.0, corrected to them), in the DFT code, 2 runs (103 atoms): 281 to 386 s each on 16 vCPUs (AMD EPYC, Intel Xeon).", "r²SCAN+rVV10 points of a first look at a cluster (first steps chosen on PET-MAD-S v1.6.0, corrected to them), in the DFT code, 6 runs (103 atoms): 31 to 92 s each on one H100.", "r²SCAN+rVV10 points of a first look at a cluster (first steps chosen on PET-OMat-S v1.0.0, corrected to them), in the DFT code, 6 runs (103 atoms): 22 to 39 s each on one H100.", "r²SCAN+rVV10 points that relax a cluster (first steps chosen on PET-MAD-S v1.6.0, corrected to them), in the DFT code, 2 runs (103 atoms): 20 to 32 s each on one H100.", "r²SCAN+rVV10 points that relax a cluster (first steps chosen on PET-OMat-S v1.0.0, corrected to them), in the DFT code, 2 runs (103 atoms): 25 to 47 s each on one H100.", "PBEsol points that relax a cluster, with the search for lower states (first steps chosen on PET-MAD-S v1.6.0, corrected to them), in the DFT code, 2 runs (103 atoms): 337 to 464 s each on 16 vCPUs (AMD EPYC, Intel Xeon).", "rev-vdW-DF2 points that relax a cluster, with the search for lower states (first steps chosen on PET-MAD-S v1.6.0, corrected to them), in the DFT code, 2 runs (103 atoms): 287 to 464 s each on 16 vCPUs (AMD EPYC, Intel Xeon).", "HSE06+D3(BJ) single point of a cluster on its slab, with the search for lower states, in the DFT code (103 atoms): 71 s on one H100.", "r²SCAN+rVV10 single points of a cluster lifted off its slab, with the search for lower states, in the DFT code, 2 runs (4 atoms): 402 to 566 s each on 8 vCPUs (AMD EPYC).", "HSE06+D3(BJ) single point of a cluster on its slab, with the search for lower states, in the DFT code (103 atoms): 153 s on one H200."]}